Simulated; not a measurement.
{"series": "Bi clusters on bare β-Si₃N₄(0001)", "what_changes": "the number of atoms", "about": "These values are gathered from the members' own records, and the series may have further members that aren't given here. A pair of members is compared in the methods that have both. The methods disagree on it if two put it in opposite orders, each by more than any stated margin, and it's otherwise too close to tell if one is within that margin. Signs are counted likewise. A percentage is null where the mean size is within the margin. Agreement between methods doesn't show that they're right.", "quantities": [{"quantity": "heaped less flat, for the whole cluster (positive if flat is lower), in eV", "methods_and_checks": ["Slab DFT in our DFT code, on the lowest flat and heaped clusters that a search with learned potentials and DFT found. Each semilocal method relaxed those, and any hybrid's or VASP's values are single points. A positive binding is a gain. One that breaks or much stretches a bond of the slab counts as reacted, and is used only where no other was found, or where most clusters react. A cluster is heaped if an atom sits on top of others, or stands over 1.2 Å above one and clearly further from the slab, so an upright one counts. Any other is called flat, and can be tilted, puckered or even three-dimensional. Either may be a saddle. This method missed our own marks against measurements. In r²SCAN+rVV10, dimers' binding on metals had a median error of 47% (0.09 eV; always guessing the measured median gives 34%), too strong in 6 of 14, with the right sign in 10 of 11 changes over 0.1 eV. Lone atoms' binding, nearly all on metals, had a median error of 26% (0.53 eV; always guessing the measured median gives 15%), too strong in 21 of 26, with the right sign in 48 of 62 changes over 0.1 eV. Whether the flat cluster of six is the lower gave the observed wetting in 50 of 59 pairs, and wrongly said 'wets' in 9 and 'does not wet' in 0, while guessing that metals alone are wetted gets 50. No nitride, silica or passivated face was among these. The search can miss a form's lowest cluster, and the slab, its mesh or a sheet's cell can be too small. A search of twice the effort from another seed, on 25 random pairs whose surface mostly stays intact, ended over 0.1 eV lower for 8 of 129 structures and as much higher for 1 (by at most 1.2 eV, or 11% of that one's binding against free atoms). It found 6 forms that the first hadn't, and missed 3. With a denser mesh (and a metal one layer thicker) or a wider sheet, the binding per atom of 12 clusters of four against free atoms moved by at most 0.09 eV (2%). Heaped less flat moved by at most 0.11 eV (10% of its mean size), but for one case whose new search missed the lowest heap, by 2.0 eV."], "members": [{"member": "2 atoms", "r²SCAN+rVV10": 3.26, "PBEsol": 3.16, "rev-vdW-DF2": 3.08, "HSE06+D3(BJ)": 3.51}, {"member": "3 atoms", "r²SCAN+rVV10": 2.75, "PBEsol": 2.62, "rev-vdW-DF2": 2.57}, {"member": "4 atoms", "r²SCAN+rVV10": -0.64, "PBEsol": -0.6, "rev-vdW-DF2": -0.57, "HSE06+D3(BJ)": -0.63}, {"member": "5 atoms", "r²SCAN+rVV10": 0.47, "PBEsol": 0.5, "rev-vdW-DF2": 0.48}, {"member": "6 atoms", "note": "Its own record lists doubts.", "r²SCAN+rVV10": 1.66, "PBEsol": 1.58, "rev-vdW-DF2": 1.54, "HSE06+D3(BJ)": 1.81}], "agreement": {"margin": 0.05, "all methods": {"on_each_member's_sign": {"agree": 5, "disagree": 0}, "on_each_pair's_order": {"agree": 10, "disagree": 0}}, "PBEsol against r²SCAN+rVV10": {"on_each_member's_sign": {"agree": 5, "disagree": 0}, "on_each_pair's_order": {"agree": 10, "disagree": 0}, "mean_difference": -0.048, "mean_absolute_difference_as_percent_of_the_mean_size": 4.3, "mean_absolute_difference_in_changes_between_members_as_percent_of_their_mean_size": 4.7}, "rev-vdW-DF2 against r²SCAN+rVV10": {"on_each_member's_sign": {"agree": 5, "disagree": 0}, "on_each_pair's_order": {"agree": 10, "disagree": 0}, "mean_difference": -0.08, "mean_absolute_difference_as_percent_of_the_mean_size": 6.4, "mean_absolute_difference_in_changes_between_members_as_percent_of_their_mean_size": 6.8}, "HSE06+D3(BJ) against r²SCAN+rVV10": {"on_each_member's_sign": {"agree": 3, "disagree": 0}, "on_each_pair's_order": {"agree": 3, "disagree": 0}, "mean_difference": 0.137, "mean_absolute_difference_as_percent_of_the_mean_size": 7.4, "mean_absolute_difference_in_changes_between_members_as_percent_of_their_mean_size": 6.2}}}, {"quantity": "binding of the last atom, against a lone adatom, in eV", "methods_and_checks": ["Slab DFT in our DFT code, on the lowest flat and heaped clusters that a search with learned potentials and DFT found. Each semilocal method relaxed those, and any hybrid's or VASP's values are single points. A positive binding is a gain. One that breaks or much stretches a bond of the slab counts as reacted, and is used only where no other was found, or where most clusters react. A cluster is heaped if an atom sits on top of others, or stands over 1.2 Å above one and clearly further from the slab, so an upright one counts. Any other is called flat, and can be tilted, puckered or even three-dimensional. Either may be a saddle. This method missed our own marks against measurements. In r²SCAN+rVV10, dimers' binding on metals had a median error of 47% (0.09 eV; always guessing the measured median gives 34%), too strong in 6 of 14, with the right sign in 10 of 11 changes over 0.1 eV. Lone atoms' binding, nearly all on metals, had a median error of 26% (0.53 eV; always guessing the measured median gives 15%), too strong in 21 of 26, with the right sign in 48 of 62 changes over 0.1 eV. Whether the flat cluster of six is the lower gave the observed wetting in 50 of 59 pairs, and wrongly said 'wets' in 9 and 'does not wet' in 0, while guessing that metals alone are wetted gets 50. No nitride, silica or passivated face was among these. The search can miss a form's lowest cluster, and the slab, its mesh or a sheet's cell can be too small. A search of twice the effort from another seed, on 25 random pairs whose surface mostly stays intact, ended over 0.1 eV lower for 8 of 129 structures and as much higher for 1 (by at most 1.2 eV, or 11% of that one's binding against free atoms). It found 6 forms that the first hadn't, and missed 3. With a denser mesh (and a metal one layer thicker) or a wider sheet, the binding per atom of 12 clusters of four against free atoms moved by at most 0.09 eV (2%). Heaped less flat moved by at most 0.11 eV (10% of its mean size), but for one case whose new search missed the lowest heap, by 2.0 eV."], "members": [{"member": "2 atoms", "r²SCAN+rVV10": 1.14, "PBEsol": 1.24, "rev-vdW-DF2": 1.15, "HSE06+D3(BJ)": 1.34}, {"member": "3 atoms", "r²SCAN+rVV10": 1.11, "PBEsol": 1.07, "rev-vdW-DF2": 0.99}, {"member": "4 atoms", "r²SCAN+rVV10": 0.83, "PBEsol": 0.96, "rev-vdW-DF2": 0.88}, {"member": "5 atoms", "r²SCAN+rVV10": 0.15, "PBEsol": 0.12, "rev-vdW-DF2": 0.1}, {"member": "6 atoms", "note": "Its own record lists doubts.", "r²SCAN+rVV10": 1.4, "PBEsol": 1.52, "rev-vdW-DF2": 1.4}], "agreement": {"margin": 0.05, "all methods": {"on_each_member's_sign": {"agree": 5, "disagree": 0}, "on_each_pair's_order": {"agree": 9, "disagree": 0, "too_close_to_tell": 1}}, "PBEsol against r²SCAN+rVV10": {"on_each_member's_sign": {"agree": 5, "disagree": 0}, "on_each_pair's_order": {"agree": 9, "disagree": 0, "too_close_to_tell": 1}, "mean_difference": 0.056, "mean_absolute_difference_as_percent_of_the_mean_size": 9.1, "mean_absolute_difference_in_changes_between_members_as_percent_of_their_mean_size": 17.4}, "rev-vdW-DF2 against r²SCAN+rVV10": {"on_each_member's_sign": {"agree": 5, "disagree": 0}, "on_each_pair's_order": {"agree": 9, "disagree": 0, "too_close_to_tell": 1}, "mean_difference": -0.022, "mean_absolute_difference_as_percent_of_the_mean_size": 5.0, "mean_absolute_difference_in_changes_between_members_as_percent_of_their_mean_size": 14.2}}}]}